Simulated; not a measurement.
{"material": "Fm-3m Ir(110) on C2/m Sc₂Si₂O₇(110)", "family": "metals on semiconductors and insulators", "design": {"substrate": "Sc2Si2O7", "film": "Ir", "fit": 1}, "method": "One abrupt interface between two stoichiometric slabs in vacuum, at 0 K, with the film strained to the substrate. Indices are on the axes of each space group's standard setting. Each crystal was relaxed beforehand in r²SCAN+rVV10 in VASP. The learned potential PET-MAD ranked its faces and endings, and with D3 chose the arrangement, and but for magnetic metals and some other magnets set the film's thinning and inner displacements and each slab's far face, which DFT holds as they are. r²SCAN+rVV10 in our DFT code (PAW, 480 eV, dipole correction) relaxed up to 6 Å on each side of the interface, and the same atoms of each slab alone, for up to three pairs of endings. The values are those of the pair with the highest work of separation less the cost of its two cuts, which is the potential's. Band edges are those of the unstrained bulk crystals in HSE06, plus any spin–orbit shift from r²SCAN in VASP, lined up by the atoms' potentials in each slab's middle, and followed to the interface along any field there.", "check_against_measurements": {"summary": "The barriers were compared with published measurements on 249 pairs, whatever face was measured and with a pair's two barriers related by its measured gap, and were 0.45 eV off for electrons and 0.53 for holes (root mean square), with the largest misses on wide gaps. Their differences between two substrates under one metal beat predicting none, though for electrons only narrowly without the gaps of over 5 eV, but those between two metals on one substrate didn't: they were 0.44 eV off against 0.38, though 70% of those measured at 0.2 eV or more had the right sign. The works were compared with those of 62 pairs, mostly from liquid drops on ceramics or glass and then raised by 28% (the median by which the solid metals' calculated surface energies exceed their liquids' measured surface tensions), and were 0.76 J/m² too high on average, most of all on nitrides, SiC and diamond, and their differences were worse than predicting none (1.04 against 0.54 J/m²). The dipole is unchecked. Where two metals' barriers were calculated to differ by 0.65 eV or more, the measured difference was typically a third of that, so a ranking of metals is the calculation's, and may not hold in real contacts. The 25 electron barriers that were calculated at 0.6 eV or less, with 1.5 eV or more for holes, were 0.5 eV too low on average. About a fifth of the library was added after this comparison: most of its magnets, ordered alloys and semimetals, every crystal of over 24 atoms, and those with Pr, Nd or a noble gas. Eleven electron barriers with those metals, seven of them Cr's, were then 0.77 eV off, or 0.43 without Cr on BN, which was 2.2 eV too low. Three more were stopped unfinished.", "properties": {"electron barrier": {"bar": "missed, with an error in a change of substrate of 0.63 eV, against a bar of 0.40 and 1.31 for predicting no change", "least_change_taken_as_resolved": "0.65 eV"}, "hole barrier": {"bar": "missed, with an error in a change of substrate of 0.80 eV, against a bar of 0.40 and 1.71 for predicting no change", "least_change_taken_as_resolved": "0.8 eV"}}, "failed": {"a barrier's change between two metals on one substrate": "an error of 0.44 eV, against a bar of 0.40 and 0.38 for predicting no change", "work of separation": "an error in a change of 1.04 J/m², against a bar of 0.45 and 0.54 for predicting no change"}}, "known_limit": "Against measurements of liquid metals on crystals with a gap, this method's works of separation did worse than predicting no change. They are those of ideal, clean faces, and can be many times the measured ones, above all on diamond, SiC and nitrides.", "warnings": ["Nothing tests whether the two crystals would react, or whether this interface could be grown. Other faces, endings or oxygen contents can give very different values."], "substrate": {"formula": "Sc2Si2O7", "space_group": "C2/m", "lattice_lengths_A": [6.513, 8.496, 4.681], "face": "(110)", "cells_in_the_ending": 1, "outer_planes_before_relaxing": "O₂, Sc at 0.4 Å, Si at 0.9 Å, O at 1.6 Å", "hse06_gap_eV": 6.39, "r2scan_rvv10_gap_without_spin_orbit_coupling_eV": 4.94, "spin_orbit_coupling_included": false, "bare_ionisation_energy_eV": 8.66, "bare_electron_affinity_eV": 2.28}, "film": {"formula": "Ir", "space_group": "Fm-3m", "lattice_lengths_A": [3.833, 3.833, 3.833], "face": "(110)", "cells_in_the_ending": 1, "outer_planes_before_relaxing": "Ir, Ir at 1.4 Å, Ir at 2.7 Å", "note": "The lattice lengths are the unstrained crystal's, and the bare levels the strained film's.", "bare_work_function_eV": 5.18}, "fit": "5 cells of Ir(110) on 2 of Sc₂Si₂O₇(110), with [1-1-2] along [001], in 49.7 Å² and 133 atoms; the film is strained by −0.2% and −4.2% in the plane and +1.7% along its normal", "values": {"electron_barrier_eV": 2.35, "hole_barrier_eV": 4.03, "work_of_separation_J_per_m2": 1.43, "shortest_distance_across_A": 2.11, "interface_dipole_eV": 0.55}, "standard_errors": {}, "definitions": {"electron_barrier_eV": "The substrate's conduction edge less the Fermi level.", "hole_barrier_eV": "The Fermi level less the substrate's valence edge.", "work_of_separation_J_per_m2": "The energy to part the interface into two relaxed slabs, with the film still strained.", "shortest_distance_across_A": "The shortest distance between an atom of the substrate and one of the film.", "interface_dipole_eV": "How far joining raises the film's levels against the substrate's, from where a common vacuum level puts them."}, "search": ["the learned potential PET-MAD, with D3's dispersion, relaxed 32 placings, and has a work of separation of 1.28 J/m² for this one", "Sc₂Si₂O₇ ends, before relaxing and in one cell of its face, in O₂, Sc at 0.4 Å, Si at 0.9 Å, O at 1.6 Å"], "other_endings": [], "bonding": "shortest distance across 2.11 Å (Ir–O, the film's atom first); contacts within 1.17 times their covalent radii and 0.7 Å of both atoms' shortest: Ir–O 8.1 per nm² at 2.11–2.21 Å, Ir–Sc 4.0 per nm² at 2.71–3.49 Å", "structure": {"cell_A": [[4.681, 0.0, 0.0], [-1.433, 10.609, 0.0], [0.0, 0.0, 46.08]], "symbols": "O O Sc Si O O O Si Sc O O O O Sc Si O O O Si Sc O O O O Sc Si O O O Si Sc O O O O Sc Si O O O Si Sc O O O O Sc Si O O O Si Sc O O O O Sc Si O O O Si Sc O O O O Sc Si O O O Si Sc O O O O Sc Si O O O Si Sc O O Ir Ir Ir Ir Ir Ir Ir Ir Ir Ir Ir Ir Ir Ir Ir Ir Ir Ir Ir Ir Ir Ir Ir Ir Ir Ir Ir Ir Ir Ir Ir Ir Ir Ir Ir Ir Ir Ir Ir Ir Ir Ir Ir Ir Ir", "substrate_atoms": 88, "positions_from_the_learned_potential_A": [[2.63, 0.29, 7.28], [4.28, 2.59, 7.04], [1.03, 3.84, 7.71], [3.38, 1.57, 7.92], [2.28, 2.56, 8.69], [4.35, 1.01, 9.12], [0.39, 4.14, 9.58], [-0.5, 5.33, 10.27], [1.8, 2.89, 10.71], [2.92, 4.66, 11.05], [1.13, 0.98, 11.22], [3.19, 2.13, 12.2], [0.66, 3.8, 12.2], [2.53, 0.2, 12.63], [4.12, 3.16, 13.06], [3.19, 4.28, 13.8], [0.19, 2.3, 14.2], [1.87, 0.33, 14.6], [0.94, 1.45, 15.34], [2.53, 4.41, 15.78], [4.4, 0.81, 16.21], [1.87, 2.48, 16.21], [3.91, 3.63, 17.29], [1.38, 5.3, 17.29], [3.25, 1.7, 17.72], [0.16, 4.66, 18.15], [-0.05, 0.47, 18.89], [0.91, 3.8, 19.29], [2.59, 1.83, 19.69], [1.66, 2.95, 20.43], [3.96, 0.61, 20.87], [0.44, 2.3, 21.29], [2.58, 3.98, 21.31], [-0.06, 5.16, 22.3], [2.83, 1.5, 22.42], [3.99, 3.22, 22.74], [1.57, 0.87, 23.24], [0.65, 2.01, 23.97], [1.34, 5.14, 24.4], [3.39, 3.51, 24.71], [2.33, 4.48, 25.46], [-0.11, 2.32, 25.89], [1.41, 3.48, 26.36], [4.1, 0.42, 26.2], [1.91, 5.59, 7.28], [3.57, 7.9, 7.04], [0.31, 9.14, 7.71], [2.67, 6.87, 7.92], [1.56, 7.86, 8.69], [3.63, 6.32, 9.12], [-0.33, 9.45, 9.58], [0.21, 0.02, 10.27], [1.08, 8.19, 10.71], [2.2, 9.96, 11.05], [0.41, 6.28, 11.22], [2.48, 7.43, 12.2], [-0.06, 9.11, 12.2], [1.81, 5.5, 12.63], [3.41, 8.46, 13.06], [2.48, 9.58, 13.8], [-0.53, 7.61, 14.2], [1.15, 5.64, 14.6], [0.22, 6.76, 15.34], [1.81, 9.71, 15.78], [3.69, 6.11, 16.21], [1.15, 7.78, 16.21], [3.19, 8.93, 17.29], [0.66, 10.61, 17.29], [2.53, 7.0, 17.72], [-0.56, 9.96, 18.15], [-0.77, 5.78, 18.89], [0.19, 9.11, 19.29], [1.87, 7.14, 19.69], [0.94, 8.26, 20.43], [3.25, 5.91, 20.87], [-0.26, 7.61, 21.32], [1.87, 9.27, 21.31], [-0.77, 10.45, 22.36], [2.14, 6.76, 22.48], [3.28, 8.51, 22.79], [0.83, 6.15, 23.24], [-0.03, 7.29, 24.01], [0.82, 10.58, 24.4], [2.79, 8.82, 24.78], [1.78, 9.87, 25.47], [-0.68, 7.56, 26.0], [0.81, 9.02, 26.44], [3.11, 5.63, 26.29], [0.37, 0.33, 39.04], [2.71, 0.33, 37.8], [0.37, 0.33, 36.39], [2.71, 0.33, 34.99], [0.37, 0.33, 33.66], [2.71, 0.34, 32.28], [0.34, 0.35, 30.83], [2.64, 0.35, 29.44], [0.3, 0.3, 28.17], [1.96, 2.45, 39.04], [4.3, 2.45, 37.8], [1.95, 2.45, 36.39], [4.29, 2.45, 34.99], [1.95, 2.45, 33.66], [4.3, 2.45, 32.27], [1.95, 2.44, 30.85], [4.29, 2.47, 29.41], [1.98, 2.51, 28.15], [0.45, 6.7, 39.04], [2.79, 6.7, 37.8], [0.45, 6.7, 36.39], [2.78, 6.7, 34.99], [0.44, 6.7, 33.66], [2.79, 6.69, 32.3], [0.45, 6.69, 30.98], [2.79, 6.7, 29.55], [0.47, 6.68, 28.33], [3.54, 4.57, 39.04], [1.2, 4.58, 37.8], [3.54, 4.58, 36.39], [1.2, 4.58, 34.99], [3.54, 4.58, 33.66], [1.22, 4.56, 32.29], [3.56, 4.56, 30.86], [1.22, 4.57, 29.54], [3.6, 4.64, 28.19], [2.03, 8.82, 39.04], [-0.31, 8.82, 37.8], [2.03, 8.82, 36.39], [-0.31, 8.82, 34.99], [2.03, 8.82, 33.66], [-0.31, 8.84, 32.29], [2.01, 8.83, 30.88], [-0.36, 8.82, 29.51], [1.99, 8.74, 28.19]], "relaxed_positions_A": [[2.63, 0.29, 7.28], [4.28, 2.59, 7.04], [1.03, 3.84, 7.71], [3.38, 1.57, 7.92], [2.28, 2.56, 8.69], [4.35, 1.01, 9.12], [0.39, 4.14, 9.58], [-0.5, 5.33, 10.27], [1.8, 2.89, 10.71], [2.92, 4.66, 11.05], [1.13, 0.98, 11.22], [3.19, 2.13, 12.2], [0.66, 3.8, 12.2], [2.53, 0.2, 12.63], [4.12, 3.16, 13.06], [3.19, 4.28, 13.8], [0.19, 2.3, 14.2], [1.87, 0.33, 14.6], [0.94, 1.45, 15.34], [2.53, 4.41, 15.78], [4.4, 0.81, 16.21], [1.87, 2.48, 16.21], [3.91, 3.63, 17.29], [1.38, 5.3, 17.29], [3.25, 1.7, 17.72], [0.16, 4.66, 18.15], [-0.05, 0.47, 18.89], [0.91, 3.8, 19.29], [2.59, 1.83, 19.69], [1.66, 2.95, 20.43], [3.96, 0.61, 20.87], [0.44, 2.3, 21.28], [2.58, 3.98, 21.29], [-0.06, 5.16, 22.28], [2.82, 1.51, 22.39], [4.0, 3.22, 22.75], [1.58, 0.87, 23.24], [0.65, 2.01, 23.96], [1.33, 5.11, 24.37], [3.37, 3.49, 24.69], [2.32, 4.47, 25.45], [-0.13, 2.31, 25.9], [1.4, 3.48, 26.36], [4.18, 0.38, 26.18], [1.91, 5.59, 7.28], [3.57, 7.9, 7.04], [0.31, 9.14, 7.71], [2.67, 6.87, 7.92], [1.56, 7.86, 8.69], [3.63, 6.32, 9.12], [-0.33, 9.45, 9.58], [0.21, 0.02, 10.27], [1.08, 8.19, 10.71], [2.2, 9.96, 11.05], [0.41, 6.28, 11.22], [2.48, 7.43, 12.2], [-0.06, 9.11, 12.2], [1.81, 5.5, 12.63], [3.41, 8.46, 13.06], [2.48, 9.58, 13.8], [-0.53, 7.61, 14.2], [1.15, 5.64, 14.6], [0.22, 6.76, 15.34], [1.81, 9.71, 15.78], [3.69, 6.11, 16.21], [1.15, 7.78, 16.21], [3.19, 8.93, 17.29], [0.66, 10.61, 17.29], [2.53, 7.0, 17.72], [-0.56, 9.96, 18.15], [-0.77, 5.78, 18.89], [0.19, 9.11, 19.29], [1.87, 7.14, 19.69], [0.94, 8.26, 20.43], [3.25, 5.91, 20.87], [-0.27, 7.61, 21.3], [1.88, 9.27, 21.3], [-0.77, 10.45, 22.36], [2.13, 6.76, 22.46], [3.29, 8.5, 22.81], [0.83, 6.15, 23.24], [-0.03, 7.29, 24.01], [0.87, 10.6, 24.38], [2.77, 8.78, 24.77], [1.79, 9.87, 25.47], [-0.68, 7.55, 26.04], [0.78, 9.08, 26.45], [3.11, 5.61, 26.25], [0.4, 0.3, 39.01], [2.74, 0.3, 37.77], [0.39, 0.3, 36.36], [2.73, 0.3, 34.96], [0.39, 0.3, 33.63], [2.72, 0.31, 32.26], [0.37, 0.32, 30.79], [2.69, 0.31, 29.41], [0.35, 0.26, 28.13], [1.98, 2.42, 39.01], [4.32, 2.42, 37.77], [1.98, 2.42, 36.36], [4.32, 2.42, 34.96], [1.98, 2.42, 33.63], [4.32, 2.42, 32.25], [1.97, 2.41, 30.83], [4.32, 2.43, 29.39], [2.02, 2.48, 28.11], [0.47, 6.67, 39.01], [2.81, 6.67, 37.77], [0.47, 6.67, 36.36], [2.81, 6.67, 34.96], [0.47, 6.67, 33.63], [2.81, 6.67, 32.26], [0.46, 6.67, 30.95], [2.82, 6.67, 29.5], [0.5, 6.66, 28.3], [3.57, 4.54, 39.01], [1.23, 4.54, 37.77], [3.56, 4.54, 36.36], [1.22, 4.55, 34.96], [3.56, 4.55, 33.63], [1.24, 4.53, 32.26], [3.57, 4.53, 30.83], [1.24, 4.54, 29.51], [3.63, 4.62, 28.16], [2.06, 8.79, 39.01], [-0.28, 8.79, 37.77], [2.06, 8.79, 36.36], [-0.29, 8.79, 34.96], [2.05, 8.79, 33.63], [-0.3, 8.81, 32.25], [2.03, 8.8, 30.86], [-0.33, 8.78, 29.5], [2.0, 8.71, 28.16]], "largest_force_eV_per_A": 0.06}, "run_times": ["structure search with the learned potential PET-MAD and D3 (133 atoms): 355 s on 16 vCPUs (AMD EPYC).", "r²SCAN+rVV10 potentials and edges of a bulk crystal in our DFT code (11 atoms): 5 s on 16 vCPUs (AMD EPYC).", "HSE06 band edges of a bulk crystal in our DFT code (11 atoms): 7 s on 16 vCPUs (AMD EPYC).", "r²SCAN+rVV10 relaxation of a slab in our DFT code, 3 runs (45 to 133 atoms): 54 to 492 s each on 16 vCPUs (AMD EPYC, Intel Xeon).", "r²SCAN+rVV10 single point of a slab in our DFT code (133 atoms): 270 s on 60 vCPUs (AMD EPYC).", "r²SCAN+rVV10 single point of a slab in our DFT code, 2 runs (45 to 88 atoms): 45 to 106 s each on 16 vCPUs (AMD EPYC)."]}